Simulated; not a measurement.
{"material": "P-6m2 LiPd(10-11) on P-1 In₄Sn₃O₁₂(001)", "family": "metals on semiconductors and insulators", "design": {"substrate": "In4Sn3O12", "film": "LiPd", "fit": 1}, "method": "One abrupt interface between two stoichiometric slabs in vacuum, at 0 K, with the film strained to the substrate. Indices are on the axes of each space group's standard setting. Each crystal was relaxed beforehand in r²SCAN+rVV10 in VASP. The learned potential PET-MAD ranked its faces and endings, and with D3 chose the arrangement, and but for magnetic metals and some other magnets set the film's thinning and inner displacements and each slab's far face, which DFT holds as they are. r²SCAN+rVV10 in our DFT code (PAW, 480 eV, dipole correction) relaxed up to 6 Å on each side of the interface, and the same atoms of each slab alone, for up to three pairs of endings. The values are those of the pair with the highest work of separation less the cost of its two cuts, which is the potential's less what the bare slabs gain in DFT. Band edges are those of the unstrained bulk crystals in HSE06, plus any spin–orbit shift from r²SCAN in VASP, lined up by the atoms' potentials in each slab's middle, and followed to the interface along any field there.", "check_against_measurements": {"summary": "The barriers were compared with published measurements on 249 pairs, whatever face was measured and with a pair's two barriers related by its measured gap, and were 0.45 eV off for electrons and 0.53 for holes (root mean square), with the largest misses on wide gaps. Their differences between two substrates under one metal beat predicting none, though for electrons only narrowly without the gaps of over 5 eV, but those between two metals on one substrate didn't: they were 0.44 eV off against 0.38, though 70% of those measured at 0.2 eV or more had the right sign. The works were compared with those of 62 pairs, mostly from liquid drops on ceramics or glass and then raised by 28% (the median by which the solid metals' calculated surface energies exceed their liquids' measured surface tensions), and were 0.76 J/m² too high on average, most of all on nitrides, SiC and diamond, and their differences were worse than predicting none (1.04 against 0.54 J/m²). The dipole is unchecked. Where two metals' barriers were calculated to differ by 0.65 eV or more, the measured difference was typically a third of that, so a ranking of metals is the calculation's, and may not hold in real contacts. The 25 electron barriers that were calculated at 0.6 eV or less, with 1.5 eV or more for holes, were 0.5 eV too low on average. About a fifth of the library was added after this comparison: most of its magnets, ordered alloys and semimetals, every crystal of over 24 atoms, and those with Pr, Nd or a noble gas. Eleven electron barriers with those metals, seven of them Cr's, were then 0.77 eV off, or 0.43 without Cr on BN, which was 2.2 eV too low. Three more were stopped unfinished.", "properties": {"electron barrier": {"bar": "missed, with an error in a change of substrate of 0.63 eV, against a bar of 0.40 and 1.31 for predicting no change", "least_change_taken_as_resolved": "0.65 eV"}, "hole barrier": {"bar": "missed, with an error in a change of substrate of 0.80 eV, against a bar of 0.40 and 1.71 for predicting no change", "least_change_taken_as_resolved": "0.8 eV"}}, "failed": {"a barrier's change between two metals on one substrate": "an error of 0.44 eV, against a bar of 0.40 and 0.38 for predicting no change", "work of separation": "an error in a change of 1.04 J/m², against a bar of 0.45 and 0.54 for predicting no change"}}, "known_limit": "Against measurements of liquid metals on crystals with a gap, this method's works of separation did worse than predicting no change. They are those of ideal, clean faces, and can be many times the measured ones, above all on diamond, SiC and nitrides.", "warnings": ["Only those faces of In₄Sn₃O₁₂ that have small cells were tried, so it may have one of lower energy.", "In₄Sn₃O₁₂ is an ordered cell, which stands for a crystal whose mixed atoms are usually disordered.", "Nothing tests how far the two crystals would react in time, or whether this interface could be grown. Other faces, endings or oxygen contents can give very different values."], "caution": "Some of these results are doubtful; see the notes after them.", "substrate": {"formula": "In4Sn3O12", "space_group": "P-1", "lattice_lengths_A": [6.178, 6.266, 12.492], "face": "(001)", "cells_in_the_ending": 1, "outer_planes_before_relaxing": "SnO₂, InO at 0.6 Å, O at 1.4 Å, InO at 1.9 Å", "on_the_relaxed_bare_face": "each element's outermost atom lies at a depth of 0.0 Å for O, 0.5 Å for Sn and 1.0 Å for In", "hse06_gap_eV": 2.78, "r2scan_rvv10_gap_without_spin_orbit_coupling_eV": 1.78, "spin_orbit_coupling_included": true, "bare_ionisation_energy_eV": 8.17, "bare_electron_affinity_eV": 5.39}, "film": {"formula": "LiPd", "space_group": "P-6m2", "lattice_lengths_A": [2.76, 2.76, 4.127], "face": "(10-11)", "cells_in_the_ending": 1, "outer_planes_before_relaxing": "Li, Pd at 0.3 Å, Li at 2.1 Å, Pd at 2.4 Å", "on_the_relaxed_bare_face": "each element's outermost atom lies at a depth of 0.0 Å for Li and 0.6 Å for Pd", "note": "The lattice lengths are the unstrained crystal's, and the bare levels the strained film's.", "bare_work_function_eV": 3.72}, "fit": "3 cells of LiPd(10-11) on 1 of In₄Sn₃O₁₂(001), with [01-1-1] along [100], in 38.2 Å² and 112 atoms; the film is strained by −0.4% and −2.9% in the plane and +1.8% along its normal", "values": {"electron_barrier_eV": -0.07, "hole_barrier_eV": 2.85, "work_of_separation_J_per_m2": 2.64, "shortest_distance_across_A": 1.82, "interface_dipole_eV": -1.59}, "standard_errors": {"work_of_separation_J_per_m2": 0.06, "electron_barrier_eV": 0.2, "hole_barrier_eV": 0.2, "interface_dipole_eV": 0.21}, "definitions": {"electron_barrier_eV": "The substrate's conduction edge less the Fermi level.", "hole_barrier_eV": "The Fermi level less the substrate's valence edge.", "work_of_separation_J_per_m2": "The energy to part the interface into two relaxed slabs, with the film still strained.", "shortest_distance_across_A": "The shortest distance between an atom of the substrate and one of the film.", "interface_dipole_eV": "How far joining raises the film's levels against the substrate's, from where a common vacuum level puts them.", "standard_errors": "Rough allowances for tied endings, a field in a slab, charge in r²SCAN's bands or a semimetal's gap on the k-mesh. They aren't statistical, and leave out the method's own error."}, "search": ["the learned potential PET-MAD, with D3's dispersion, relaxed 48 placings of 3 pairs of endings, and has a work of separation of 2.72 J/m² for this one", "In₄Sn₃O₁₂ ends, before relaxing and in one cell of its face, in SnO₂, InO at 0.6 Å, O at 1.4 Å, InO at 1.9 Å", "LiPd ends, before relaxing and in one cell of its face, in Li, Pd at 0.3 Å, Li at 2.1 Å, Pd at 2.4 Å"], "other_endings": ["in the same DFT with In₄Sn₃O₁₂ ending in InO₂, SnO at 0.7 Å, O at 1.5 Å, InO at 1.9 Å, which ranks 0.01 J/m² behind: electron barrier −0.03 eV, hole barrier 2.81 eV, dipole −1.74 eV and work of separation 2.76 J/m², with a bare ionisation energy of 8.27 eV for In₄Sn₃O₁₂ and Li–O nearest across (its joined cell's furthest atom, of Li, moved 1.15 Å; less sure, for charge in r²SCAN's own bands and a negative barrier)", "in the same DFT with In₄Sn₃O₁₂ ending in InO, O at 0.5 Å, SnO at 1.3 Å, InO₂ at 1.9 Å (the cut goes through a plane of InO₂, and leaves it partly filled, with InO), which ranks 0.15 J/m² behind: electron barrier −0.47 eV, hole barrier 3.25 eV, dipole −1.53 eV and work of separation 2.61 J/m², with a bare ionisation energy of 8.51 eV for In₄Sn₃O₁₂ and Li–O nearest across (its joined cell's furthest atom, of Li, moved 2.33 Å; less sure, for charge in r²SCAN's own bands, a negative barrier, a rearranged joined cell and the start of a reaction or of mixing)", "another pair of endings ties with the first, in this ranking or in the potential's alone, so its values could have come first"], "bonding": "shortest distance across 1.82 Å (Li–O, the film's atom first); contacts within 1.17 times their covalent radii and 0.7 Å of both atoms' shortest: Li–O 13.1 per nm² at 1.82–1.87 Å, Pd–Sn 5.2 per nm² at 2.75–2.81 Å, Pd–In 2.6 per nm² at 2.76 Å", "structure": {"cell_A": [[6.178, 0.0, 0.0], [-1.011, 6.184, 0.0], [0.0, 0.0, 50.4]], "symbols": "O O Sn O In O In O O Sn O O In O O Sn In O O O O In Sn O O In O O Sn O O In O In O Sn O O O O Sn O In O In O O Sn O O In O O Sn In O O O O In Sn O O In O O Sn O O In O In O Sn O O Pd Li Pd Li Pd Li Pd Li Pd Li Pd Li Pd Li Pd Li Pd Li Pd Li Pd Li Pd Li Pd Li Pd Li Pd Li Pd Li Pd Li Pd Li", "substrate_atoms": 76, "positions_from_the_learned_potential_A": [[2.89, 1.64, 7.54], [0.22, 0.26, 7.41], [4.74, 1.06, 7.95], [5.0, 3.17, 8.14], [2.94, 3.55, 8.45], [2.59, 5.56, 8.75], [1.58, 0.53, 8.99], [1.41, 2.68, 9.55], [5.3, 1.22, 9.92], [-0.46, 3.22, 10.08], [-0.2, 5.2, 10.31], [3.72, 3.62, 10.64], [3.41, 5.78, 10.89], [2.64, 0.81, 11.08], [0.32, 3.02, 11.97], [2.39, 2.65, 11.95], [0.4, 5.58, 12.4], [2.31, 4.69, 12.61], [5.53, 0.03, 12.61], [1.65, 1.33, 13.51], [3.86, 2.85, 13.51], [5.75, 1.95, 13.69], [3.76, 4.86, 14.17], [-0.33, 4.61, 14.22], [4.47, 0.53, 14.97], [2.62, 1.77, 15.29], [2.43, 3.97, 15.48], [0.27, 2.34, 15.73], [0.49, 4.35, 16.11], [1.87, 0.14, 16.55], [4.76, 4.83, 16.62], [5.5, 0.78, 16.88], [3.64, 1.98, 17.19], [3.42, 3.92, 17.96], [1.24, 4.09, 18.03], [2.48, 0.66, 18.47], [0.48, 1.33, 18.58], [3.3, 6.0, 18.62], [4.95, 3.95, 19.57], [2.61, 2.44, 19.62], [0.6, 3.1, 19.72], [0.83, 5.86, 20.17], [4.83, 6.03, 20.23], [5.62, 1.79, 21.0], [3.76, 2.99, 21.31], [3.49, 5.13, 21.58], [1.21, 3.63, 21.65], [1.58, 5.61, 22.09], [2.82, 1.43, 22.47], [-0.35, 5.98, 22.71], [0.46, 2.0, 22.9], [4.8, 3.24, 23.22], [2.4, 5.34, 23.97], [4.49, 5.09, 24.03], [3.51, 1.82, 24.51], [5.4, 0.92, 24.69], [1.43, 2.44, 24.69], [3.75, 3.75, 25.59], [-0.22, 5.24, 25.59], [1.69, 4.38, 25.77], [0.68, 1.11, 26.19], [2.75, 0.84, 26.32], [0.46, 2.93, 27.12], [4.81, 4.23, 27.33], [5.59, 0.21, 27.55], [2.36, 4.79, 27.84], [3.65, 0.58, 28.17], [3.91, 2.6, 28.43], [1.82, 1.02, 28.94], [1.53, 3.16, 28.99], [-0.49, 4.35, 29.36], [0.5, 0.1, 30.25], [4.53, 0.65, 30.12], [4.57, 2.85, 30.35], [2.74, 3.78, 30.67], [0.32, 2.27, 30.83], [4.42, 1.2, 42.96], [2.53, 2.85, 42.99], [2.6, 0.99, 40.96], [0.71, 2.62, 40.73], [2.53, 2.81, 38.88], [3.34, 0.35, 38.62], [0.73, 2.58, 36.83], [3.25, 2.19, 36.49], [3.4, 0.27, 34.76], [1.45, 1.94, 34.45], [3.37, 2.01, 32.73], [2.86, 5.57, 31.29], [-0.03, 3.26, 42.96], [4.25, 4.91, 42.99], [4.32, 3.05, 40.96], [2.43, 4.68, 40.73], [4.25, 4.87, 38.88], [5.06, 2.41, 38.62], [2.46, 4.64, 36.81], [4.96, 4.25, 36.49], [5.11, 2.34, 34.77], [3.1, 4.06, 34.24], [5.07, 4.17, 32.71], [5.88, 1.54, 32.42], [1.69, 5.32, 42.96], [0.81, 0.79, 42.99], [-0.14, 5.11, 40.96], [5.16, 0.56, 40.73], [0.81, 0.75, 38.88], [0.61, 4.47, 38.62], [5.19, 0.52, 36.83], [1.54, 0.11, 36.51], [0.67, 4.38, 34.76], [4.86, 6.05, 34.42], [0.66, 6.13, 32.72], [1.32, 3.5, 31.85]], "relaxed_positions_A": [[2.89, 1.64, 7.54], [0.22, 0.26, 7.41], [4.74, 1.06, 7.95], [5.0, 3.17, 8.14], [2.94, 3.55, 8.45], [2.59, 5.56, 8.75], [1.58, 0.53, 8.99], [1.41, 2.68, 9.55], [5.3, 1.22, 9.92], [-0.46, 3.22, 10.08], [-0.2, 5.2, 10.31], [3.72, 3.62, 10.64], [3.41, 5.78, 10.89], [2.64, 0.81, 11.08], [0.32, 3.02, 11.97], [2.39, 2.65, 11.95], [0.4, 5.58, 12.4], [2.31, 4.69, 12.61], [5.53, 0.03, 12.61], [1.65, 1.33, 13.51], [3.86, 2.85, 13.51], [5.75, 1.95, 13.69], [3.76, 4.86, 14.17], [-0.33, 4.61, 14.22], [4.47, 0.53, 14.97], [2.62, 1.77, 15.29], [2.43, 3.97, 15.48], [0.27, 2.34, 15.73], [0.49, 4.35, 16.11], [1.87, 0.14, 16.55], [4.76, 4.83, 16.62], [5.5, 0.78, 16.88], [3.64, 1.98, 17.19], [3.42, 3.92, 17.96], [1.24, 4.09, 18.03], [2.48, 0.66, 18.47], [0.48, 1.33, 18.58], [3.3, 6.0, 18.62], [4.95, 3.95, 19.57], [2.61, 2.44, 19.62], [0.6, 3.1, 19.72], [0.83, 5.86, 20.17], [4.83, 6.03, 20.23], [5.62, 1.79, 21.0], [3.76, 2.99, 21.31], [3.49, 5.13, 21.58], [1.21, 3.63, 21.65], [1.58, 5.61, 22.09], [2.82, 1.43, 22.47], [-0.35, 5.98, 22.71], [0.46, 2.0, 22.9], [4.8, 3.24, 23.22], [2.4, 5.34, 23.97], [4.49, 5.09, 24.03], [3.51, 1.82, 24.51], [5.4, 0.92, 24.69], [1.43, 2.44, 24.69], [3.75, 3.75, 25.58], [-0.21, 5.24, 25.56], [1.68, 4.37, 25.78], [0.68, 1.1, 26.2], [2.74, 0.84, 26.31], [0.44, 2.93, 27.1], [4.78, 4.23, 27.34], [5.55, 0.2, 27.49], [2.34, 4.78, 27.83], [3.64, 0.58, 28.17], [3.89, 2.59, 28.42], [1.78, 1.0, 28.89], [1.49, 3.17, 28.99], [-0.52, 4.36, 29.33], [0.53, 0.09, 30.29], [4.53, 0.65, 30.1], [4.54, 2.86, 30.37], [2.71, 3.83, 30.62], [0.32, 2.3, 30.81], [4.41, 1.19, 43.05], [2.52, 2.84, 43.08], [2.58, 0.98, 41.05], [0.69, 2.61, 40.82], [2.52, 2.8, 38.97], [3.33, 0.34, 38.71], [0.72, 2.57, 36.91], [3.25, 2.18, 36.57], [3.4, 0.24, 34.85], [1.49, 1.93, 34.48], [3.45, 1.92, 32.78], [2.87, 5.57, 31.24], [-0.05, 3.25, 43.05], [4.24, 4.9, 43.08], [4.31, 3.04, 41.05], [2.42, 4.68, 40.82], [4.24, 4.86, 38.97], [5.05, 2.4, 38.71], [2.45, 4.62, 36.89], [4.95, 4.24, 36.55], [5.13, 2.31, 34.83], [3.11, 4.05, 34.21], [5.14, 4.1, 32.75], [5.96, 1.57, 32.41], [1.68, 5.31, 43.05], [0.8, 0.78, 43.08], [-0.15, 5.1, 41.05], [5.15, 0.55, 40.82], [0.8, 0.74, 38.97], [0.6, 4.46, 38.71], [5.18, 0.5, 36.91], [1.52, 0.11, 36.58], [0.67, 4.35, 34.83], [4.86, 6.03, 34.4], [0.7, 6.1, 32.78], [1.4, 3.43, 31.83]], "largest_force_eV_per_A": 0.078}, "notes_on_the_results": {"warnings": ["The Fermi level has reached r²SCAN's own conduction band, whose carriers hold it back, so the barriers are less sure. The edges are read just behind the relaxed atoms.", "A negative barrier's size isn't reliable, since the edges were corrected after the charge had settled, and the k-mesh misses the band's extremum. It means that there is little or no barrier, and that the other is about the gap."]}, "run_times": ["structure search with the learned potential PET-MAD and D3 (112 atoms): 396 s on 16 vCPUs (AMD EPYC).", "r²SCAN+rVV10 potentials and edges of a bulk crystal in our DFT code (38 atoms): 14 s on 16 vCPUs (AMD EPYC).", "HSE06 band edges of a bulk crystal in our DFT code (38 atoms): 17 s on 60 vCPUs (AMD EPYC).", "r²SCAN+rVV10 relaxation of a slab in our DFT code, 7 runs (36 to 112 atoms): 53 to 1,032 s each on 16 vCPUs (AMD EPYC, Intel Xeon).", "r²SCAN+rVV10 single point of a slab in our DFT code, 7 runs (36 to 112 atoms): 68 to 503 s each on 16 vCPUs (AMD EPYC, Intel Xeon)."]}